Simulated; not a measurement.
{"formula": "Y3Mn2C6", "space_group": "P6_3/m", "property": "Bader charges", "method": {"name": "r²SCAN, with Bader's analysis of the density", "program": "our DFT code", "known_error": "In our tests on over 100 crystals, our DFT code's and VASP's mean charges of an element differed by 0.01 e in the median, and by about 0.3 e at most, in perchlorates, where our DFT code's match a calculation with all the electrons."}, "notes": ["Sites are numbered by element in the order of the structure's list, and are given only where an element's atoms differ by 0.05 e or more.", "A Bader charge is not an oxidation state: in a salt it's usually smaller, and in an alloy it also counts how the atoms share the space.", "Our own script averages the atoms' charges, and gives any maximum of the density on a bond between two like atoms of a non-metal or metalloid to those atoms.", "Electrons between the atoms, as in an electride, count as an atom's unless the density has a maximum there.", "The remaining notes are on the crystal's structure and ground state.", "r²SCAN can give a metal moments that are too large, or that the real one lacks, and can choose the wrong order."], "values": {"mean_charges_e": {"Y": 1.82, "Mn": 0.65, "C": -1.13}, "charges_of_unlike_sites_e": {"Mn1": 1.07, "Mn2": 0.23, "C1": -1.03, "C2": -1.22}, "mean_basin_volumes_Å3": {"Y": 14.6, "Mn": 12.9, "C": 12.0}}, "structure": {"cell": {"a": 8.104, "c": 4.984}, "sites": [["Y", "6h", 0.3794, 0.0637, 0.25], ["Mn", "2b", 0, 0, 0], ["Mn", "2c", "1/3", "2/3", 0.25], ["C", "6h", 0.0341, 0.8056, 0.25], ["C", "6h", 0.1359, 0.7139, 0.25]], "relaxed_in": "r²SCAN", "starting_structure": "a guess, made by putting other elements into another crystal's structure, and relaxing or resizing it with learned potentials"}, "ground_state": {"method": "r²SCAN", "program": "our DFT code", "energy_above_hull_meV_per_atom": 15, "magnetic_order": "ferromagnetic"}, "run_times": {"this_property": ["Our DFT code, r²SCAN single point with Bader charges (22 atoms, 360 k-points, spin-polarised): 33 s on 16 vCPUs (AMD EPYC)."]}}